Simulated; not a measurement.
{"material": "F-43m InAs(100) on P6₃cm YInO₃(10-10)", "family": "junctions of semiconductors and insulators", "design": {"substrate": "YInO3", "film": "InAs", "fit": 1}, "method": "One abrupt interface between two stoichiometric slabs in vacuum, at 0 K, with the film strained to the substrate. Indices are on the axes of each space group's standard setting. Each crystal was relaxed beforehand in r²SCAN+rVV10 in VASP. The learned potential PET-MAD ranked its faces and endings, and with D3 chose the arrangement, and but for magnetic metals and some other magnets set the film's thinning and inner displacements and each slab's far face, which DFT holds as they are. r²SCAN+rVV10 in our DFT code (PAW, 480 eV, dipole correction) relaxed up to 6 Å on each side of the interface, and the same atoms of each slab alone, for up to three pairs of endings. The values are those of the pair with the highest work of separation less the cost of its two cuts, which is the potential's less what the bare slabs gain in DFT. Band edges are those of the unstrained bulk crystals in HSE06, plus any spin–orbit shift from r²SCAN in VASP, lined up by the atoms' potentials in each slab's middle, and followed to the interface along any field there.", "check_against_measurements": {"summary": "The valence offsets were compared with published measurements on 103 pairs, whatever face was measured, and the conduction offsets on 40, many of them derived from measured gaps. They were 0.91 and 0.93 eV off (root mean square). Half of the valence offsets were within 0.38 eV, but 19 missed by over 1 eV, and the worst by 3.9 eV. Sorted afterwards, those with a face that is said to be made neutral by a partly filled plane, or with a warning of a field, did no better than predicting no change, and those with a gap of over 6 eV were about 1.2 eV off. The work and the dipole are unchecked. About a fifth of the library was added after this comparison: most of its magnets, ordered alloys and semimetals, every crystal of over 24 atoms, and those with Pr, Nd or a noble gas.", "properties": {"valence offset": {"bar": "missed, with a mean error in a change of 0.92 eV, against a bar of 0.35 and 1.76 for predicting no change", "least_change_taken_as_resolved": "0.95 eV"}, "conduction offset": {"bar": "missed, with a mean error in a change of 0.70 eV, against a bar of 0.35 and 1.42 for predicting no change", "least_change_taken_as_resolved": "0.95 eV"}}}, "known_limit": "Our DFT code often warns that a k-mesh, which is shifted off Γ, lacks the crystal's symmetry. For 107 bulk crystals with that warning, the HSE06 gaps were within 0.1 eV of VASP's. Its effect on the slabs is untested.", "warnings": ["Only those faces of YInO₃ that have small cells were tried, so it may have one of lower energy.", "Nothing tests how far the two crystals would react in time, or whether this interface could be grown. Other faces, endings or oxygen contents can give very different values."], "caution": "Some of these results are doubtful; see the notes after them.", "substrate": {"formula": "YInO3", "space_group": "P6_3cm", "lattice_lengths_A": [6.275, 6.275, 12.263], "face": "(10-10)", "cells_in_the_ending": 1, "outer_planes_before_relaxing": "Y₂In₂O₄, O₂ at 0.3 Å, Y₂In₂O₄ at 1.9 Å, O₂ at 2.1 Å", "on_the_relaxed_bare_face": "each element's outermost atom lies at a depth of 0.0 Å for O, 0.2 Å for In and 0.3 Å for Y", "hse06_gap_eV": 3.57, "r2scan_rvv10_gap_without_spin_orbit_coupling_eV": 2.59, "spin_orbit_coupling_included": true, "bare_ionisation_energy_eV": 6.43, "bare_electron_affinity_eV": 2.86}, "film": {"formula": "InAs", "space_group": "F-43m", "lattice_lengths_A": [6.088, 6.088, 6.088], "face": "(100)", "cells_in_the_ending": 2, "outer_planes_before_relaxing": "In, As₂ at 1.5 Å", "on_the_relaxed_bare_face": "each element's outermost atom lies at a depth of 0.0 Å for In and 0.2 Å for As", "note": "The lattice lengths are the unstrained crystal's, and the bare levels the strained film's.", "hse06_gap_eV": 0.29, "r2scan_rvv10_gap_without_spin_orbit_coupling_eV": 0.12, "spin_orbit_coupling_included": true, "bare_ionisation_energy_eV": 4.87, "bare_electron_affinity_eV": 4.58}, "fit": "4 cells of InAs(100) on 1 of YInO₃(10-10), with [010] along [1-210], in 77.0 Å² and 184 atoms; the film is strained by +3.1% and +0.7% in the plane and −2.3% along its normal", "values": {"valence_offset_eV": 2.59, "conduction_offset_eV": -0.69, "work_of_separation_J_per_m2": 1.2, "shortest_distance_across_A": 2.12, "interface_dipole_eV": 1.03, "alignment": "straddling (type I), with the lower conduction edge in InAs and the higher valence edge in InAs"}, "standard_errors": {"work_of_separation_J_per_m2": 0.02, "valence_offset_eV": 0.01, "conduction_offset_eV": 0.01, "interface_dipole_eV": 0.02, "shortest_distance_across_A": 0.02}, "definitions": {"valence_offset_eV": "The film's valence edge less the substrate's.", "conduction_offset_eV": "The film's conduction edge less the substrate's.", "work_of_separation_J_per_m2": "The energy to part the interface into two relaxed slabs, with the film still strained.", "shortest_distance_across_A": "The shortest distance between an atom of the substrate and one of the film.", "interface_dipole_eV": "How far joining raises the film's levels against the substrate's, from where a common vacuum level puts them.", "standard_errors": "Rough allowances for tied endings, a field in a slab, charge in r²SCAN's bands or a semimetal's gap on the k-mesh. They aren't statistical, and leave out the method's own error."}, "search": ["the learned potential PET-MAD, with D3's dispersion, relaxed 48 placings of 6 pairs of endings, and has a work of separation of 1.24 J/m² for this one", "YInO₃ ends, before relaxing and in one cell of its face, in Y₂In₂O₄, O₂ at 0.3 Å, Y₂In₂O₄ at 1.9 Å, O₂ at 2.1 Å", "InAs(100) is made neutral by a partly filled outer plane, and ends, before relaxing and in 2 cells of its face, in In, As₂ at 1.5 Å"], "other_endings": ["in the same DFT with YInO₃ ending in Y₂In₂O₆, Y₂In₂O₄ at 1.8 Å, O₂ at 2.0 Å, which ranks 0.03 J/m² behind: valence offset +2.58 eV, conduction offset −0.71 eV, dipole +1.02 eV and work of separation 1.18 J/m², with a bare ionisation energy of 6.43 eV for YInO₃ and In–O nearest across (its joined cell's furthest atom, of In, moved 0.98 Å; less sure, for a rearranged bare slab)", "in the same DFT with YInO₃ ending in Y₂In₂O₄, O₂ at 0.3 Å, Y₂In₂O₆ at 2.0 Å, which ranks 0.03 J/m² behind: valence offset +2.58 eV, conduction offset −0.70 eV, dipole +0.99 eV and work of separation 1.17 J/m², with a bare ionisation energy of 6.46 eV for YInO₃ and In–O nearest across (its joined cell's furthest atom, of In, moved 0.98 Å; less sure, for a rearranged bare slab)", "another pair of endings ties with the first, in this ranking or in the potential's alone, so its values could have come first"], "bonding": "shortest distance across 2.12 Å (In–O, the film's atom first); contacts within 1.17 times their covalent radii and 0.7 Å of both atoms' shortest: In–O 5.2 per nm² at 2.12–2.33 Å, As–In 2.6 per nm² at 2.63–2.83 Å, As–Y 2.6 per nm² at 2.97 Å", "structure": {"cell_A": [[6.275, 0.0, 0.0], [0.0, 12.263, 0.0], [0.0, 0.0, 57.6]], "symbols": "Y Y In In O O O O O O O O Y Y In In O O O O O O In In Y Y O O O O Y Y In In O O O O O O O O Y Y In In O O O O O O Y Y In In O O O O Y Y In In O O O O O O O O Y Y In In O O O O O O Y Y In In O O O O Y Y In In O O O O O O O O Y Y In In O O O O O O Y Y In In O O O O In As As In In As As In In As As In In As As In In As As In In As As In In As As In In As As In In As As In In As As In In As As In In As As In In As As In In As As In In As As In In As As In", "substrate_atoms": 120, "positions_from_the_learned_potential_A": [[6.24, 0.17, 7.27], [0.04, 6.31, 7.27], [4.46, 9.05, 7.17], [1.82, 2.92, 7.17], [0.23, 8.56, 7.02], [6.05, 2.43, 7.02], [4.51, 11.07, 7.0], [1.76, 4.94, 7.0], [4.14, 7.05, 7.16], [2.14, 0.91, 7.16], [0.96, 11.14, 8.72], [5.32, 5.01, 8.72], [3.13, 11.89, 8.8], [3.15, 5.76, 8.79], [1.12, 9.03, 8.82], [5.15, 2.9, 8.82], [3.18, 9.42, 8.87], [3.09, 3.29, 8.87], [1.16, 6.92, 9.07], [5.11, 0.79, 9.06], [2.01, 0.81, 10.51], [4.27, 6.94, 10.51], [2.07, 2.88, 10.68], [4.2, 9.01, 10.68], [6.27, 5.73, 10.71], [0.0, 11.86, 10.71], [6.24, 3.22, 10.65], [0.04, 9.35, 10.65], [2.17, 4.97, 10.83], [4.1, 11.11, 10.83], [3.14, 0.06, 12.49], [3.14, 6.19, 12.49], [1.05, 9.01, 12.49], [5.23, 2.88, 12.49], [3.14, 8.61, 12.49], [3.14, 2.48, 12.49], [1.22, 11.11, 12.49], [5.06, 4.98, 12.49], [0.86, 6.93, 12.49], [5.41, 0.8, 12.49], [4.1, 11.11, 14.15], [2.18, 4.98, 14.15], [6.28, 11.89, 14.3], [6.28, 5.76, 14.3], [4.18, 9.01, 14.3], [2.09, 2.88, 14.3], [6.28, 9.36, 14.3], [6.28, 3.23, 14.3], [4.28, 6.93, 14.46], [2.0, 0.8, 14.46], [5.14, 0.8, 15.95], [1.14, 6.93, 15.95], [3.14, 5.76, 16.11], [3.14, 11.89, 16.11], [5.23, 2.88, 16.11], [1.05, 9.01, 16.11], [3.14, 3.23, 16.11], [3.14, 9.36, 16.11], [5.32, 4.98, 16.26], [0.96, 11.11, 16.26], [6.28, 0.06, 17.92], [6.28, 6.19, 17.92], [4.18, 9.01, 17.92], [2.09, 2.88, 17.92], [6.28, 8.61, 17.92], [6.28, 2.48, 17.92], [4.36, 11.11, 17.92], [1.92, 4.98, 17.92], [4.0, 6.93, 17.92], [2.28, 0.8, 17.92], [0.96, 11.11, 19.58], [5.32, 4.98, 19.58], [3.14, 11.89, 19.73], [3.14, 5.76, 19.73], [1.05, 9.01, 19.73], [5.23, 2.88, 19.73], [3.14, 9.36, 19.73], [3.14, 3.23, 19.73], [1.14, 6.93, 19.89], [5.14, 0.8, 19.89], [2.0, 0.8, 21.39], [4.28, 6.93, 21.39], [0.0, 5.76, 21.54], [0.0, 11.89, 21.54], [2.09, 2.88, 21.54], [4.18, 9.01, 21.54], [0.0, 3.23, 21.54], [0.0, 9.36, 21.54], [2.18, 4.98, 21.7], [4.1, 11.11, 21.7], [3.14, 0.09, 23.3], [3.13, 6.21, 23.3], [1.04, 9.02, 23.38], [5.23, 2.9, 23.4], [3.14, 8.62, 23.36], [3.12, 2.49, 23.37], [1.22, 11.11, 23.37], [5.07, 4.98, 23.38], [0.85, 6.95, 23.36], [5.43, 0.84, 23.36], [4.15, 11.12, 24.92], [2.13, 4.99, 24.92], [6.26, 11.89, 25.12], [0.03, 5.76, 25.14], [4.17, 8.98, 25.19], [2.05, 2.86, 25.18], [6.26, 9.32, 25.21], [6.22, 3.2, 25.32], [4.29, 6.88, 25.3], [2.02, 0.76, 25.35], [5.1, 0.72, 26.95], [1.31, 6.94, 26.76], [3.21, 5.64, 26.77], [3.15, 11.73, 26.78], [5.15, 2.9, 27.19], [1.0, 9.03, 27.08], [3.21, 3.39, 26.78], [3.0, 9.49, 26.78], [5.42, 5.13, 27.29], [0.86, 11.17, 27.1], [4.03, 10.03, 50.6], [2.26, 2.15, 50.51], [5.81, 11.78, 50.5], [0.89, 10.03, 48.94], [4.03, 0.83, 48.92], [5.6, 2.37, 47.43], [2.46, 11.55, 47.43], [4.03, 3.89, 45.95], [0.89, 0.83, 45.95], [2.46, 2.36, 44.46], [5.6, 11.56, 44.46], [0.89, 3.89, 42.98], [4.03, 0.83, 42.98], [5.6, 2.36, 41.49], [2.46, 11.56, 41.49], [4.03, 10.02, 40.0], [0.89, 0.83, 40.0], [2.46, 2.36, 38.51], [5.6, 11.56, 38.51], [0.89, 3.89, 37.03], [4.03, 0.83, 37.03], [5.6, 2.36, 35.54], [2.46, 11.56, 35.54], [4.03, 10.02, 34.05], [0.89, 0.83, 34.05], [2.46, 2.36, 32.66], [5.63, 11.52, 32.54], [0.87, 9.89, 31.01], [3.92, 0.79, 31.18], [5.53, 2.39, 29.74], [2.57, 11.46, 29.67], [0.35, 0.29, 28.62], [4.03, 3.9, 50.6], [2.26, 8.28, 50.51], [5.81, 5.65, 50.5], [0.89, 3.9, 48.94], [4.03, 6.96, 48.92], [5.6, 8.5, 47.43], [2.46, 5.42, 47.43], [4.03, 10.02, 45.95], [0.89, 6.96, 45.95], [2.46, 8.49, 44.46], [5.6, 5.42, 44.46], [0.89, 10.02, 42.98], [4.03, 6.96, 42.98], [5.6, 8.49, 41.49], [2.46, 5.42, 41.49], [4.03, 3.89, 40.0], [0.89, 6.96, 40.0], [2.46, 8.49, 38.51], [5.6, 5.42, 38.51], [0.89, 10.02, 37.03], [4.03, 6.96, 37.03], [5.6, 8.49, 35.54], [2.46, 5.42, 35.54], [4.03, 3.89, 34.05], [0.89, 6.96, 34.05], [2.47, 8.49, 32.56], [5.56, 5.47, 32.53], [0.91, 3.86, 31.19], [3.91, 6.95, 30.98], [5.51, 8.61, 29.27], [2.54, 5.15, 29.61], [0.36, 6.29, 28.64]], "relaxed_positions_A": [[6.24, 0.17, 7.27], [0.04, 6.31, 7.27], [4.46, 9.05, 7.17], [1.82, 2.92, 7.17], [0.23, 8.56, 7.02], [6.05, 2.43, 7.02], [4.51, 11.07, 7.0], [1.76, 4.94, 7.0], [4.14, 7.05, 7.16], [2.14, 0.91, 7.16], [0.96, 11.14, 8.72], [5.32, 5.01, 8.72], [3.13, 11.89, 8.8], [3.15, 5.76, 8.79], [1.12, 9.03, 8.82], [5.15, 2.9, 8.82], [3.18, 9.42, 8.87], [3.09, 3.29, 8.87], [1.16, 6.92, 9.07], [5.11, 0.79, 9.06], [2.01, 0.81, 10.51], [4.27, 6.94, 10.51], [2.07, 2.88, 10.68], [4.2, 9.01, 10.68], [6.27, 5.73, 10.71], [0.0, 11.86, 10.71], [6.24, 3.22, 10.65], [0.04, 9.35, 10.65], [2.17, 4.97, 10.83], [4.1, 11.11, 10.83], [3.14, 0.06, 12.49], [3.14, 6.19, 12.49], [1.05, 9.01, 12.49], [5.23, 2.88, 12.49], [3.14, 8.61, 12.49], [3.14, 2.48, 12.49], [1.22, 11.11, 12.49], [5.06, 4.98, 12.49], [0.86, 6.93, 12.49], [5.41, 0.8, 12.49], [4.1, 11.11, 14.15], [2.18, 4.98, 14.15], [6.28, 11.89, 14.3], [6.28, 5.76, 14.3], [4.18, 9.01, 14.3], [2.09, 2.88, 14.3], [6.28, 9.36, 14.3], [6.28, 3.23, 14.3], [4.28, 6.93, 14.46], [2.0, 0.8, 14.46], [5.14, 0.8, 15.95], [1.14, 6.93, 15.95], [3.14, 5.76, 16.11], [3.14, 11.89, 16.11], [5.23, 2.88, 16.11], [1.05, 9.01, 16.11], [3.14, 3.23, 16.11], [3.14, 9.36, 16.11], [5.32, 4.98, 16.26], [0.96, 11.11, 16.26], [6.28, 0.06, 17.92], [6.28, 6.19, 17.92], [4.18, 9.01, 17.92], [2.09, 2.88, 17.92], [6.28, 8.61, 17.92], [6.28, 2.48, 17.92], [4.36, 11.11, 17.92], [1.92, 4.98, 17.92], [4.0, 6.93, 17.92], [2.28, 0.8, 17.92], [0.96, 11.11, 19.58], [5.32, 4.98, 19.58], [3.14, 11.89, 19.73], [3.14, 5.76, 19.73], [1.05, 9.01, 19.73], [5.23, 2.88, 19.73], [3.14, 9.36, 19.73], [3.14, 3.23, 19.73], [1.14, 6.93, 19.89], [5.14, 0.8, 19.89], [2.0, 0.8, 21.39], [4.28, 6.93, 21.39], [0.0, 5.76, 21.54], [0.0, 11.89, 21.54], [2.09, 2.88, 21.54], [4.18, 9.01, 21.54], [0.0, 3.23, 21.54], [0.0, 9.36, 21.54], [2.18, 4.98, 21.7], [4.1, 11.11, 21.7], [3.14, 0.09, 23.31], [3.13, 6.21, 23.3], [1.04, 9.02, 23.39], [5.22, 2.9, 23.42], [3.14, 8.61, 23.36], [3.12, 2.48, 23.37], [1.22, 11.12, 23.36], [5.07, 4.98, 23.37], [0.85, 6.95, 23.34], [5.43, 0.84, 23.34], [4.15, 11.12, 24.9], [2.13, 4.99, 24.91], [6.26, 11.89, 25.13], [0.03, 5.77, 25.15], [4.18, 8.98, 25.19], [2.04, 2.86, 25.19], [6.27, 9.33, 25.21], [6.21, 3.21, 25.32], [4.3, 6.88, 25.28], [2.02, 0.76, 25.33], [5.1, 0.72, 26.93], [1.31, 6.94, 26.76], [3.21, 5.65, 26.76], [3.15, 11.74, 26.77], [5.14, 2.9, 27.2], [1.0, 9.04, 27.09], [3.2, 3.4, 26.78], [3.0, 9.49, 26.78], [5.42, 5.13, 27.28], [0.87, 11.18, 27.09], [4.03, 10.02, 50.63], [2.25, 2.14, 50.54], [5.81, 11.77, 50.54], [0.89, 10.01, 48.97], [4.02, 0.82, 48.95], [5.6, 2.35, 47.46], [2.46, 11.54, 47.46], [4.03, 3.88, 45.98], [0.89, 0.81, 45.98], [2.46, 2.35, 44.49], [5.6, 11.54, 44.49], [0.89, 3.88, 43.01], [4.03, 0.81, 43.01], [5.6, 2.35, 41.52], [2.46, 11.54, 41.52], [4.03, 10.01, 40.03], [0.89, 0.81, 40.03], [2.46, 2.35, 38.54], [5.6, 11.54, 38.54], [0.89, 3.88, 37.06], [4.03, 0.81, 37.06], [5.6, 2.35, 35.57], [2.46, 11.54, 35.57], [4.03, 10.01, 34.08], [0.89, 0.81, 34.08], [2.45, 2.35, 32.69], [5.63, 11.51, 32.57], [0.86, 9.88, 31.01], [3.9, 0.76, 31.2], [5.53, 2.37, 29.75], [2.57, 11.44, 29.67], [0.36, 0.28, 28.63], [4.03, 3.89, 50.63], [2.25, 8.27, 50.54], [5.81, 5.64, 50.54], [0.89, 3.88, 48.97], [4.02, 6.95, 48.95], [5.6, 8.48, 47.46], [2.46, 5.41, 47.46], [4.03, 10.01, 45.98], [0.89, 6.95, 45.98], [2.46, 8.48, 44.49], [5.6, 5.41, 44.49], [0.89, 10.01, 43.01], [4.03, 6.95, 43.01], [5.6, 8.48, 41.52], [2.46, 5.41, 41.52], [4.03, 3.88, 40.03], [0.89, 6.95, 40.03], [2.46, 8.48, 38.54], [5.6, 5.41, 38.54], [0.89, 10.01, 37.06], [4.03, 6.95, 37.06], [5.6, 8.48, 35.57], [2.46, 5.41, 35.57], [4.03, 3.88, 34.08], [0.89, 6.95, 34.08], [2.46, 8.48, 32.59], [5.55, 5.47, 32.55], [0.9, 3.85, 31.21], [3.88, 6.93, 30.99], [5.52, 8.58, 29.27], [2.54, 5.12, 29.61], [0.37, 6.26, 28.63]], "largest_force_eV_per_A": 0.062}, "notes_on_the_results": {"warnings": ["InAs's bare levels, and so the dipole, are those of its partly filled plane, and may be far from a real surface's. So may the line-up, where the crystals hardly bond.", "r²SCAN all but closes InAs's gap, so its edges are less sure.", "Alone, the slab of InAs has rearranged, moving an atom of In by 1.2 Å. Its bare levels are that slab's, and the work is measured against it."]}, "run_times": ["structure search with the learned potential PET-MAD and D3 (184 atoms): 464 s on 16 vCPUs (Intel Xeon).", "r²SCAN+rVV10 potentials and edges of a bulk crystal in our DFT code, 2 runs (2 to 30 atoms): 4 to 14 s each on 16 vCPUs (AMD EPYC, Intel Xeon).", "HSE06 band edges of a bulk crystal in our DFT code (30 atoms): 16 s on 60 vCPUs (AMD EPYC).", "HSE06 band edges of a bulk crystal in our DFT code (2 atoms): 6 s on 16 vCPUs (AMD EPYC).", "r²SCAN+rVV10 relaxation of a slab in our DFT code, 7 runs (64 to 184 atoms): 75 to 1,138 s each on 16 vCPUs (AMD EPYC, Intel Xeon).", "r²SCAN+rVV10 single point of a slab in our DFT code, 7 runs (64 to 184 atoms): 45 to 374 s each on 16 vCPUs (AMD EPYC, Intel Xeon)."]}